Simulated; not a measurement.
{"material": "P-31c Ti₆O(10-10) on Pmc2₁ AlGaN₂(010) [wurtzite (10-10)]", "family": "metals on semiconductors and insulators", "design": {"substrate": "AlGaN2", "film": "Ti6O", "fit": 1}, "method": "One abrupt interface between two stoichiometric slabs in vacuum, at 0 K, with the film strained to the substrate. Indices are on the axes of each space group's standard setting. Each crystal was relaxed beforehand in r²SCAN+rVV10 in VASP. The learned potential PET-MAD ranked its faces and endings, and with D3 chose the arrangement, and but for magnetic metals and some other magnets set the film's thinning and inner displacements and each slab's far face, which DFT holds as they are. r²SCAN+rVV10 in our DFT code (PAW, 480 eV, dipole correction) relaxed up to 6 Å on each side of the interface, and the same atoms of each slab alone, for up to three pairs of endings. The values are those of the pair with the highest work of separation less the cost of its two cuts, which is the potential's less what the bare slabs gain in DFT. Band edges are those of the unstrained bulk crystals in HSE06, plus any spin–orbit shift from r²SCAN in VASP, lined up by the atoms' potentials in each slab's middle, and followed to the interface along any field there.", "check_against_measurements": {"summary": "The barriers were compared with published measurements on 249 pairs, whatever face was measured and with a pair's two barriers related by its measured gap, and were 0.45 eV off for electrons and 0.53 for holes (root mean square), with the largest misses on wide gaps. Their differences between two substrates under one metal beat predicting none, though for electrons only narrowly without the gaps of over 5 eV, but those between two metals on one substrate didn't: they were 0.44 eV off against 0.38, though 70% of those measured at 0.2 eV or more had the right sign. The works were compared with those of 62 pairs, mostly from liquid drops on ceramics or glass and then raised by 28% (the median by which the solid metals' calculated surface energies exceed their liquids' measured surface tensions), and were 0.76 J/m² too high on average, most of all on nitrides, SiC and diamond, and their differences were worse than predicting none (1.04 against 0.54 J/m²). The dipole is unchecked. Where two metals' barriers were calculated to differ by 0.65 eV or more, the measured difference was typically a third of that, so a ranking of metals is the calculation's, and may not hold in real contacts. The 25 electron barriers that were calculated at 0.6 eV or less, with 1.5 eV or more for holes, were 0.5 eV too low on average. About a fifth of the library was added after this comparison: most of its magnets, ordered alloys and semimetals, every crystal of over 24 atoms, and those with Pr, Nd or a noble gas. Eleven electron barriers with those metals, seven of them Cr's, were then 0.77 eV off, or 0.43 without Cr on BN, which was 2.2 eV too low. Three more were stopped unfinished.", "properties": {"electron barrier": {"bar": "missed, with an error in a change of substrate of 0.63 eV, against a bar of 0.40 and 1.31 for predicting no change", "least_change_taken_as_resolved": "0.65 eV"}, "hole barrier": {"bar": "missed, with an error in a change of substrate of 0.80 eV, against a bar of 0.40 and 1.71 for predicting no change", "least_change_taken_as_resolved": "0.8 eV"}}, "failed": {"a barrier's change between two metals on one substrate": "an error of 0.44 eV, against a bar of 0.40 and 0.38 for predicting no change", "work of separation": "an error in a change of 1.04 J/m², against a bar of 0.45 and 0.54 for predicting no change"}}, "known_limit": "Against measurements of liquid metals on crystals with a gap, this method's works of separation did worse than predicting no change. They are those of ideal, clean faces, and can be many times the measured ones, above all on diamond, SiC and nitrides.", "warnings": ["Under this face, AlGaN₂'s ordered cell has planes with unlike shares of Ga and Al, where a random alloy's are alike. So its bare levels and the values belong to this ordering and ending, and needn't be the alloy's.", "AlGaN₂ is a small ordered cell, which stands for a crystal whose mixed atoms are usually disordered. Its gap and band edges may differ from a random one's by a few tenths of an eV.", "Nothing tests how far the two crystals would react in time, or whether this interface could be grown. Other faces, endings or oxygen contents can give very different values."], "substrate": {"formula": "AlGaN2", "space_group": "Pmc2_1", "lattice_lengths_A": [3.141, 5.435, 5.088], "face": "(010)", "cells_in_the_ending": 1, "outer_planes_before_relaxing": "GaN, AlN at 0.9 Å, AlN at 2.7 Å", "on_the_relaxed_bare_face": "each element's outermost atom lies at a depth of 0.0 Å for N, 0.2 Å for Ga and 0.8 Å for Al", "hse06_gap_eV": 4.39, "r2scan_rvv10_gap_without_spin_orbit_coupling_eV": 3.55, "spin_orbit_coupling_included": true, "bare_ionisation_energy_eV": 6.84, "bare_electron_affinity_eV": 2.45}, "film": {"formula": "Ti6O", "space_group": "P-31c", "lattice_lengths_A": [5.097, 5.097, 9.437], "face": "(10-10)", "cells_in_the_ending": 1, "outer_planes_before_relaxing": "Ti₄, Ti₄O at 1.5 Å, Ti₄O at 3.0 Å", "on_the_relaxed_bare_face": "each element's outermost atom lies at a depth of 0.0 Å for Ti and 1.3 Å for O", "note": "The lattice lengths are the unstrained crystal's, and the bare levels the strained film's.", "bare_work_function_eV": 3.25}, "fit": "1 cell of Ti₆O(10-10) on 3 of AlGaN₂(010), with [1-210] along [001], in 47.9 Å² and 138 atoms; the film is strained by −0.1% and −0.2% in the plane and +0.8% along its normal", "values": {"electron_barrier_eV": 1.51, "hole_barrier_eV": 2.87, "work_of_separation_J_per_m2": 3.47, "shortest_distance_across_A": 1.92, "interface_dipole_eV": -0.72}, "standard_errors": {}, "definitions": {"electron_barrier_eV": "The substrate's conduction edge less the Fermi level.", "hole_barrier_eV": "The Fermi level less the substrate's valence edge.", "work_of_separation_J_per_m2": "The energy to part the interface into two relaxed slabs, with the film still strained.", "shortest_distance_across_A": "The shortest distance between an atom of the substrate and one of the film.", "interface_dipole_eV": "How far joining raises the film's levels against the substrate's, from where a common vacuum level puts them."}, "search": ["the learned potential PET-MAD, with D3's dispersion, relaxed 32 placings of 3 pairs of endings, and has a work of separation of 3.65 J/m² for this one", "AlGaN₂ ends, before relaxing and in one cell of its face, in GaN, AlN at 0.9 Å, AlN at 2.7 Å", "Ti₆O ends, before relaxing and in one cell of its face, in Ti₄, Ti₄O at 1.5 Å, Ti₄O at 3.0 Å", "AlGaN₂'s indices are on its ordered cell's axes, and its (010) is the (10-10) face of its parent wurtzite"], "other_endings": ["in the same DFT with Ti₆O ending in Ti₂, Ti₄O at 1.5 Å, Ti₄O at 3.0 Å (the cut goes through a plane of Ti₄, and leaves it partly filled, with Ti₂), which ranks 0.29 J/m² behind: electron barrier 1.50 eV, hole barrier 2.89 eV, dipole −0.66 eV and work of separation 3.36 J/m², with a bare work function of 3.30 eV for Ti₆O and Ti–N nearest across (its joined cell's furthest atom, of Ti, moved 0.85 Å)", "in the same DFT with Ti₆O ending in Ti₄O, Ti₄O at 1.5 Å, Ti₄ at 2.9 Å, which ranks 0.39 J/m² behind: electron barrier 1.44 eV, hole barrier 2.95 eV, dipole −0.65 eV and work of separation 3.08 J/m², with a bare work function of 3.24 eV for Ti₆O and Ti–N nearest across (its joined cell's furthest atom, of Ti, moved 0.56 Å)"], "bonding": "shortest distance across 1.92 Å (Ti–N, the film's atom first); contacts within 1.17 times their covalent radii and 0.7 Å of both atoms' shortest: Ti–N 12.5 per nm² at 1.92–2.65 Å, Ti–Ga 18.8 per nm² at 2.59–3.28 Å, Ti–Al 4.2 per nm² at 2.74–2.75 Å", "structure": {"cell_A": [[0.0, 5.088, 0.0], [-9.424, 0.0, 0.0], [0.0, 0.0, 48.0]], "symbols": "Ga N Al N N Al N Ga Ga N Al N N Al N Ga Ga N Al N N Al N Ga Ga N Al N N Al N Ga Ga N Al N N Al N Ga Ga N Al N N Al N Ga Ga N Al N N Al N Ga Ga N Al N N Al N Ga Ga N Al N N Al N Ga Ga N Al N N Al N Ga Ga N Al N N Al N Ga Ga N Al N N Al N Ga Ti Ti O Ti Ti Ti Ti O Ti Ti Ti Ti Ti Ti Ti Ti O Ti Ti Ti Ti O Ti Ti Ti Ti Ti Ti Ti Ti O Ti Ti Ti Ti O Ti Ti Ti Ti Ti Ti", "substrate_atoms": 96, "positions_from_the_learned_potential_A": [[-6.28, 0.17, 7.63], [-6.28, 1.96, 7.42], [-4.71, 2.53, 8.18], [-4.71, 4.42, 8.28], [-4.71, 1.89, 10.02], [-4.71, 0.01, 10.1], [-6.28, 4.5, 10.93], [-6.28, 2.53, 10.95], [-6.28, 0.0, 12.79], [-6.28, 1.96, 12.82], [-4.71, 2.54, 13.69], [-4.71, 4.43, 13.72], [-4.71, 1.89, 15.45], [-4.71, 0.0, 15.49], [-6.28, 4.51, 16.36], [-6.28, 2.55, 16.39], [-6.28, 0.0, 18.22], [-6.28, 1.96, 18.25], [-4.71, 2.54, 19.12], [-4.71, 4.43, 19.16], [-4.71, 1.89, 20.89], [-4.71, 0.0, 20.93], [-6.28, 4.51, 21.8], [-6.28, 2.55, 21.83], [-6.28, 0.02, 23.61], [-6.28, 1.97, 23.7], [-4.71, 2.52, 24.59], [-4.73, 4.41, 24.56], [-4.74, 1.83, 26.43], [-4.72, 5.02, 26.29], [-6.34, 4.64, 27.26], [-6.35, 2.62, 27.31], [-3.14, 0.17, 7.63], [-3.14, 1.96, 7.42], [-1.57, 2.53, 8.18], [-1.57, 4.42, 8.28], [-1.57, 1.89, 10.02], [-1.57, 0.01, 10.1], [-3.14, 4.5, 10.93], [-3.14, 2.53, 10.95], [-3.14, 0.0, 12.79], [-3.14, 1.96, 12.82], [-1.57, 2.54, 13.69], [-1.57, 4.43, 13.72], [-1.57, 1.89, 15.45], [-1.57, 0.0, 15.49], [-3.14, 4.51, 16.36], [-3.14, 2.55, 16.39], [-3.14, 0.0, 18.22], [-3.14, 1.96, 18.25], [-1.57, 2.54, 19.12], [-1.57, 4.43, 19.16], [-1.57, 1.89, 20.89], [-1.57, 0.0, 20.93], [-3.14, 4.51, 21.8], [-3.14, 2.55, 21.83], [-3.13, 5.08, 23.64], [-3.14, 1.95, 23.73], [-1.57, 2.54, 24.58], [-1.55, 4.43, 24.59], [-1.55, 1.88, 26.38], [-1.55, 5.07, 26.32], [-3.14, 4.4, 27.16], [-3.12, 2.35, 27.48], [-0.0, 0.17, 7.63], [-9.42, 1.96, 7.42], [-7.85, 2.53, 8.18], [-7.85, 4.42, 8.28], [-7.85, 1.89, 10.02], [-7.85, 0.01, 10.1], [-0.0, 4.5, 10.93], [-0.0, 2.53, 10.95], [0.0, 0.0, 12.79], [0.0, 1.96, 12.82], [-7.85, 2.54, 13.69], [-7.85, 4.43, 13.72], [-7.85, 1.89, 15.45], [-7.85, 0.0, 15.49], [0.0, 4.51, 16.36], [0.0, 2.55, 16.39], [0.0, 0.0, 18.22], [0.0, 1.96, 18.25], [-7.85, 2.54, 19.12], [-7.85, 4.43, 19.16], [-7.85, 1.89, 20.89], [-7.85, 0.0, 20.93], [0.0, 4.51, 21.8], [0.0, 2.55, 21.83], [-0.01, 0.03, 23.62], [-0.01, 1.98, 23.69], [-7.86, 2.61, 24.51], [-7.85, 4.49, 24.55], [-7.87, 2.02, 26.27], [-7.85, 0.16, 26.23], [-9.32, 4.64, 27.27], [-9.41, 2.6, 27.36], [-3.08, 4.04, 40.53], [-0.62, 1.05, 40.53], [-1.85, 2.54, 40.58], [-5.46, 1.07, 40.51], [-7.67, 4.02, 40.51], [-3.09, 1.57, 39.24], [-0.62, 3.51, 39.24], [-6.56, 5.09, 39.19], [-5.3, 3.39, 39.06], [-7.82, 1.69, 39.06], [-5.34, 0.83, 37.69], [-7.78, 4.26, 37.69], [-3.04, 4.16, 37.62], [-0.66, 0.93, 37.63], [-3.1, 1.65, 36.2], [-0.6, 3.43, 36.19], [-1.85, 5.09, 36.19], [-5.35, 3.41, 36.16], [-7.78, 1.67, 36.16], [-3.06, 4.2, 34.74], [-0.64, 0.88, 34.73], [-6.56, 2.54, 34.72], [-5.32, 0.89, 34.7], [-7.79, 4.2, 34.7], [-5.34, 3.41, 33.25], [-7.78, 1.71, 33.2], [-3.09, 1.71, 33.24], [-0.61, 3.37, 33.24], [-3.05, 4.23, 31.86], [-0.65, 0.84, 31.79], [-1.85, 2.53, 31.81], [-5.34, 0.82, 31.7], [-7.79, 4.25, 31.69], [-3.09, 1.85, 30.32], [-0.61, 3.24, 30.35], [-6.52, 5.06, 30.18], [-5.34, 3.36, 30.36], [-7.76, 1.67, 30.17], [-5.26, 0.83, 28.83], [-7.77, 4.29, 28.82], [-3.07, 4.49, 29.1], [-0.57, 0.52, 29.03]], "relaxed_positions_A": [[-6.28, 0.17, 7.63], [-6.28, 1.96, 7.42], [-4.71, 2.53, 8.18], [-4.71, 4.42, 8.28], [-4.71, 1.89, 10.02], [-4.71, 0.01, 10.1], [-6.28, 4.5, 10.93], [-6.28, 2.53, 10.95], [-6.28, 0.0, 12.79], [-6.28, 1.96, 12.82], [-4.71, 2.54, 13.69], [-4.71, 4.43, 13.72], [-4.71, 1.89, 15.45], [-4.71, 0.0, 15.49], [-6.28, 4.51, 16.36], [-6.28, 2.55, 16.39], [-6.28, 0.0, 18.22], [-6.28, 1.96, 18.25], [-4.71, 2.54, 19.12], [-4.71, 4.43, 19.16], [-4.71, 1.89, 20.89], [-4.71, 0.0, 20.93], [-6.28, 4.51, 21.8], [-6.28, 2.55, 21.83], [-6.28, 0.02, 23.63], [-6.28, 1.97, 23.68], [-4.72, 2.5, 24.62], [-4.73, 4.4, 24.56], [-4.76, 1.81, 26.44], [-4.74, 4.99, 26.31], [-6.35, 4.6, 27.24], [-6.37, 2.61, 27.36], [-3.14, 0.17, 7.63], [-3.14, 1.96, 7.42], [-1.57, 2.53, 8.18], [-1.57, 4.42, 8.28], [-1.57, 1.89, 10.02], [-1.57, 0.01, 10.1], [-3.14, 4.5, 10.93], [-3.14, 2.53, 10.95], [-3.14, 0.0, 12.79], [-3.14, 1.96, 12.82], [-1.57, 2.54, 13.69], [-1.57, 4.43, 13.72], [-1.57, 1.89, 15.45], [-1.57, 0.0, 15.49], [-3.14, 4.51, 16.36], [-3.14, 2.55, 16.39], [-3.14, 0.0, 18.22], [-3.14, 1.96, 18.25], [-1.57, 2.54, 19.12], [-1.57, 4.43, 19.16], [-1.57, 1.89, 20.89], [-1.57, 0.0, 20.93], [-3.14, 4.51, 21.8], [-3.14, 2.55, 21.83], [-3.14, 5.07, 23.66], [-3.15, 1.94, 23.71], [-1.57, 2.53, 24.6], [-1.56, 4.42, 24.58], [-1.54, 1.86, 26.38], [-1.55, 5.05, 26.35], [-3.16, 4.39, 27.14], [-3.12, 2.29, 27.52], [-0.0, 0.17, 7.63], [-9.42, 1.96, 7.42], [-7.85, 2.53, 8.18], [-7.85, 4.42, 8.28], [-7.85, 1.89, 10.02], [-7.85, 0.01, 10.1], [-0.0, 4.5, 10.93], [-0.0, 2.53, 10.95], [0.0, 0.0, 12.79], [0.0, 1.96, 12.82], [-7.85, 2.54, 13.69], [-7.85, 4.43, 13.72], [-7.85, 1.89, 15.45], [-7.85, 0.0, 15.49], [0.0, 4.51, 16.36], [0.0, 2.55, 16.39], [0.0, 0.0, 18.22], [0.0, 1.96, 18.25], [-7.85, 2.54, 19.12], [-7.85, 4.43, 19.16], [-7.85, 1.89, 20.89], [-7.85, 0.0, 20.93], [0.0, 4.51, 21.8], [0.0, 2.55, 21.83], [-0.01, 0.03, 23.64], [-0.01, 1.98, 23.67], [-7.86, 2.6, 24.52], [-7.86, 4.48, 24.54], [-7.87, 2.0, 26.26], [-7.85, 0.15, 26.25], [-9.34, 4.63, 27.24], [-9.39, 2.61, 27.38], [-3.06, 4.08, 40.52], [-0.6, 1.1, 40.53], [-1.83, 2.59, 40.58], [-5.45, 1.11, 40.51], [-7.65, 4.06, 40.5], [-3.07, 1.61, 39.23], [-0.6, 3.56, 39.23], [-6.55, 5.13, 39.18], [-5.28, 3.44, 39.05], [-7.8, 1.74, 39.05], [-5.32, 0.87, 37.69], [-7.77, 4.3, 37.69], [-3.03, 4.21, 37.62], [-0.64, 0.97, 37.62], [-3.08, 1.7, 36.19], [-0.58, 3.48, 36.19], [-1.83, 5.13, 36.18], [-5.33, 3.45, 36.16], [-7.76, 1.72, 36.15], [-3.05, 4.24, 34.73], [-0.62, 0.92, 34.72], [-6.55, 2.59, 34.71], [-5.31, 0.94, 34.69], [-7.78, 4.24, 34.69], [-5.31, 3.46, 33.26], [-7.75, 1.74, 33.21], [-3.09, 1.73, 33.21], [-0.58, 3.42, 33.24], [-3.04, 4.26, 31.83], [-0.6, 0.9, 31.8], [-1.83, 2.58, 31.82], [-5.3, 0.84, 31.68], [-7.8, 4.29, 31.7], [-3.03, 1.87, 30.3], [-0.58, 3.25, 30.34], [-6.51, 5.06, 30.19], [-5.32, 3.38, 30.37], [-7.74, 1.69, 30.13], [-5.22, 0.82, 28.85], [-7.84, 4.33, 28.84], [-3.09, 4.46, 29.06], [-0.6, 0.58, 29.04]], "largest_force_eV_per_A": 0.069}, "run_times": ["structure search with the learned potential PET-MAD and D3 (138 atoms): 256 s on 16 vCPUs (Intel Xeon).", "r²SCAN+rVV10 potentials and edges of a bulk crystal in our DFT code (8 atoms): 5 s on 16 vCPUs (AMD EPYC).", "HSE06 band edges of a bulk crystal in our DFT code (8 atoms): 7 s on 16 vCPUs (AMD EPYC).", "r²SCAN+rVV10 relaxation of a slab in our DFT code, 7 runs (42 to 138 atoms): 45 to 415 s each on 16 vCPUs (AMD EPYC, Intel Xeon).", "r²SCAN+rVV10 single point of a slab in our DFT code, 7 runs (42 to 138 atoms): 34 to 750 s each on 16 vCPUs (AMD EPYC)."]}